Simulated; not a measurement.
{"formula": "MnInCr4S8", "space_group": "F-43m", "property": "magnetic ground state among collinear orders", "method": {"name": "r²SCAN", "program": "dft", "known_error": "On metals of V to Ni other than oxides and halides in our tests, it told rightly whether a magnet has a net moment or is an antiferromagnet in 82 of 96, made strong magnets' net moments 14% too large on average, and gave moments to 13 of 22 that have no magnetic order. Its competing phases and elements may have used one too. Put on one zero, their energies agreed within 0.13 meV per atom in nine of ten, but about one magnetic run in fifty ended in another state."}, "notes": ["The moments are spins alone, and a site's is that within a sphere whose radius is about 0.4 of its atom's shortest bond.", "A label such as S1 counts that element's sites, in the structure's order.", "The polarisation is averaged over about 0.1 eV.", "Moments that are too large can reverse the polarisation's sign, as they do in iron.", "In our tests r²SCAN made most magnetic metals' net moments too large, a few by over half. A weak moment can be several times too large, and even a large one may not be real.", "Without a U, r²SCAN can turn an insulating sulfide or selenide with moments into a metal, as r²SCAN did GaV₄S₈ in our tests, though most such metals had no gap in HSE06 either."], "caution": "Some of these results are doubtful; see the notes after them.", "values": {"magnetic_order": "ferrimagnetic", "kind_of_order_is_decided_in_this_method": true, "net_moment_μB_per_formula_unit": 7.7, "magnetisation_T": 0.34, "site_moments_μB": {"Mn": -4.08, "Cr": 2.86, "S1": -0.07, "S2": -0.07}, "spin_polarisation_at_fermi_level_percent": 85, "list_of_orders": [{"order": "the ground state's order (spins opposed in none of the Cr–Cr pairs at 3.57 Å, none at 3.68 Å and all of the Cr–Mn pairs at 4.24 Å)", "energy_meV_per_magnetic_atom": -19.4}, {"order": "spins opposed in 2/3 of the Cr–Cr pairs at 3.57 Å, none at 3.68 Å and 2/3 of the Cr–Mn pairs at 4.24 Å", "energy_meV_per_magnetic_atom": -0.3}, {"order": "parallel spins", "energy_meV_per_magnetic_atom": 0}]}, "structure": {"cell": {"a": 10.21}, "sites": [["Mn", "4a", 0, 0, 0], ["In", "4c", 0.25, 0.25, 0.25], ["Cr", "16e", 0.6283, 0.6283, 0.6283], ["S", "16e", 0.3897, 0.3897, 0.3897], ["S", "16e", 0.8645, 0.8645, 0.8645]], "relaxed_in": "r²SCAN", "starting_structure": "a guess, made by putting other elements into another crystal's structure, and relaxing or resizing it with learned potentials"}, "ground_state": {"method": "r²SCAN", "program": "dft", "energy_above_hull_meV_per_atom": 11}, "notes_on_the_results": {"notes": ["By their coarse meshes of k-points, the list's energies can be several meV off.", "Spins are parallel out to 3.70 Å, and opposed in all of the Cr–Mn pairs at 4.22 Å.", "This is the lowest state found from ten collinear starts. The list's distances and energies, per Mn or Cr atom, are from rougher runs with fewer k-points, on the structure relaxed from parallel spins. With the two compared states relaxed and with the full k-points, this state lies 23 meV per Mn or Cr atom below parallel spins. The list leaves out further states, from +9.9 up.", "The ground state's Fermi level lies about 0.8 eV above a gap of about 0.7 eV, with 1 electron between them for every 14 atoms."]}}